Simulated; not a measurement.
{"title": "Diffusion of Cr through CsCl-type RuSi, as an interstitial", "series": ["Cr in silicides, between the sites", "Guests in CsCl-type RuSi, between the sites"], "method": "Plane-wave PAW DFT in our DFT code, in a neutral periodic cell of the ideal crystal, of fixed size, at 0 K, with no zero-point energy or spin–orbit coupling. The learned potential PET-OMat-S 1.0 proposed starting structures, and gives none of the values. r²SCAN relaxed them with quicker settings: a 2×2×2 k-mesh, a smearing of 0.2 eV, coarser grids, larger cores for a host's late metals, and plane waves that fade out around 390 eV. r²SCAN's energies are single points at those structures, on a 6×6×6 mesh (interpolated from a coarser one) with that cutoff at 510 eV and a search for lower electronic and magnetic states, and are extrapolated from a smearing of 0.1 eV to none. PBEsol, RPBE and optB86b-vdW gave single points on the coarse mesh, with spin only where r²SCAN has moments and with those structures stretched to each one's own lattice, and take r²SCAN's correction for the mesh.", "search": "The potential found 12 forms and tried 64 paths between them. r²SCAN then made 17 relaxations, screened the saddles that could matter by single points, and made 3 climbing-image elastic bands, from bent starts. No saddle's vibrations were calculated. The search lets the guest push out a host atom that stays near, but adds no other defect to the ideal crystal. This is diffusion through the perfect lattice, while in a real film grain boundaries are often much faster.", "definitions": "The migration barrier is the highest saddle of the lowest path found on which the guest can travel without end, over the defect's lowest form. The highest saddle over the guest's own element is the solution energy plus the barrier. The guest comes from body-centred cubic Cr, begun antiferromagnetic, whose atoms' moments, in μB, are 2.5 in r²SCAN, 0.0 in PBEsol, 1.4 in RPBE and 0.8 in optB86b-vdW. A relaxation volume is by how much the defect would swell a free crystal, and directions are on the conventional cell's three axes.", "known_errors": "Interstitials' barriers in compounds haven't been checked against measurements. In tests, a final mesh 1.6 times as dense moved 9 barriers by 0.01 eV on average (0.4% of their size, and 0.03 eV at most), and 21 vacancies' formation energies by 0.03 eV on average (1.4% of their size, and 0.13 eV at most). Cells of twice the size moved 14 barriers by 0.09 eV on average (3.0% of their size, and 0.39 eV at most), and 12 vacancies' formation energies by 0.07 eV on average (2.3% of their size, and 0.29 eV at most). VASP in our DFT code's place moved 7 barriers by 0.01 eV on average (0.3% of their size, and 0.02 eV at most), and 4 vacancies' formation energies by 0.01 eV on average (0.3% of their size, and 0.02 eV at most). The search can miss a lower path or form. Of 53 routes that a test searched again, twice as hard and with other potentials, 4 ended with a saddle or a resting form over 0.1 eV lower, and 2 with one that much higher, by up to 23% of the barrier. ", "doubts": ["Some of these results are doubtful; see the notes after them."], "host": {"name": "CsCl-type RuSi", "structure": "CsCl type", "space_group": "Pm-3m (221)", "r²SCAN lattice constants, Å": [2.914, 2.914, 2.914], "r²SCAN bulk modulus, GPa": 279, "supercell": "108 sites, at least 12.36 Å from their images", "formation energy, eV per atom": {"r²SCAN": -0.65, "PBEsol": -0.71, "RPBE": -0.6, "optB86b-vdW": -0.59}, "r²SCAN mean Bader charges, e": {"Ru": -0.78, "Si": 0.78}, "r²SCAN chemical potentials, in eV from the pure elements'": {"Si-rich": {"Ru": -1.3, "Si": 0.0}}}, "values": {"migration barrier, eV": {"r²SCAN": 0.21, "PBEsol": 0.01, "RPBE": 0.12, "optB86b-vdW": 0.06}, "solution energy, eV": {"r²SCAN": 6.99, "PBEsol": 6.8, "RPBE": 6.25, "optB86b-vdW": 6.35}, "highest saddle over the guest's own element, eV": {"r²SCAN": 7.21, "PBEsol": 6.81, "RPBE": 6.37, "optB86b-vdW": 6.41}, "directions": "That barrier is for travel in all three dimensions.", "with the guest never resting on a host atom's site": {"lowest such form over the lowest of all, eV": {"r²SCAN": 0.0, "PBEsol": 0.0, "RPBE": 0.0, "optB86b-vdW": 0.0}, "migration barrier from that form, eV": {"r²SCAN": 0.21, "PBEsol": 0.01, "RPBE": 0.12, "optB86b-vdW": 0.06}}, "agreement": "r²SCAN, PBEsol, RPBE and optB86b-vdW put the migration barrier from 0.01 to 0.21 eV, a spread of 95% of r²SCAN's value."}, "rates": {"about": "Each is log₁₀ of a rate in s⁻¹, as ν exp(−E/kT) with that functional's energy. ν is 5 THz, the frequency in a sine-shaped well of the limiting hop's r²SCAN height, length and mass. That leaves out the entropy and the number of equivalent hops, which can add two or more decades, and an error of 0.1 eV is 0.75 decades at 400 °C. Where the barrier is under a few kT, this law doesn't hold.", "one interstitial's passages over the highest saddle": {"100 °C": {"r²SCAN": 9.8, "PBEsol": 12.5, "RPBE": 11.0, "optB86b-vdW": 11.9}, "400 °C": {"r²SCAN": 11.1, "PBEsol": 12.6, "RPBE": 11.8, "optB86b-vdW": 12.2}, "800 °C": {"r²SCAN": 11.7, "PBEsol": 12.6, "RPBE": 12.1, "optB86b-vdW": 12.4}}}, "the lowest form, in r²SCAN": {"form": "The guest is on a site of Si, 0.16 Å from its centre. An atom of Si (2.6 Å from the guest) lies off the sites, 2.13 Å from an atom of Si.", "guest's nearest atoms' distances, Å": {"Ru": [2.6, 2.6, 2.61, 2.61, 2.64, 2.64, 2.67, 2.67], "Si": [2.63, 2.67, 2.96, 2.97, 2.97, 2.99, 3.0]}, "guest's moment, μB": 2.78, "relaxation volume, Å³": 25.6, "atoms around the guest (x y z from it, Å)": "Ru 1.37 -1.50 -1.62; Ru 1.37 1.50 -1.62; Ru -1.61 -1.54 1.35; Ru -1.61 1.54 1.35; Si 1.33 0.00 2.26; Ru 1.37 -1.91 1.21; Ru 1.37 1.91 1.21; Ru -1.58 -1.48 -1.57; Ru -1.58 1.48 -1.57; Si 2.67 0.00 -0.02; Si -0.09 0.00 -2.96; Si -0.18 2.96 -0.18; Si -0.18 -2.96 -0.18; Si -2.98 0.00 -0.11; Si -0.69 0.00 2.91"}, "the highest saddle, in r²SCAN": {"on a hop in which": "the guest moves 0.81 Å", "guest's nearest atoms' distances, Å": {"Si": [2.06, 2.26, 2.34, 2.63], "Ru": [2.1, 2.1]}, "guest's Bader charge, e": 0.03, "guest's Bader volume, Å³": 9.8, "guest's moment, μB": 0.0, "relaxation volume, Å³": 22.9}, "path": {"about": "Energies here are r²SCAN's with the quicker settings, over form A, which is the lowest with the final ones. These hops can be repeated without end, and each round advances the guest by 1.68 Å along [1 -1 -1] on average.", "forms": {"A": {"energy, eV": 0.0, "form": "The guest is on a site of Si, 0.16 Å from its centre. An atom of Si (2.6 Å from the guest) lies off the sites, 2.13 Å from an atom of Si."}, "B": {"energy, eV": 0.13, "form": "The guest lies off the sites, 1.09 Å from the nearest. Empty or shared site: Ru (1.1 Å from the guest). An atom of Ru lies off the sites, 2.1 Å from the guest."}, "C": {"energy, eV": 0.3, "form": "The guest lies off the sites, 1.42 Å from the nearest."}}, "hops": [{"from": "B", "to": "C", "in which": "the guest moves 0.81 Å", "top, eV": 0.3}, {"from": "C", "to": "B", "in which": "the guest moves 0.81 Å", "top, eV": 0.3}]}, "notes_on_the_results": {"doubts": ["In at least one method the saddle hardly lies above the resting form, or lies below it, so that method's barrier is too small to resolve at these structures."]}, "run_times": ["r²SCAN relaxation of the perfect supercell, in our DFT code (108 atoms): 90 s on 16 vCPUs (Intel Xeon).", "r²SCAN single points at the full cutoff, on the fine mesh with a search for lower electronic states, and on the coarse mesh, in our DFT code, 5 runs (108 to 109 atoms): 31 to 50 s each on one H100.", "single points in PBEsol, RPBE, optB86b-vdW, in our DFT code, 2 runs (108 to 109 atoms): 10 to 46 s each on one H100.", "relaxations of a reference crystal or molecule in each functional, in our DFT code, 8 runs (2 to 8 atoms): 6 to 24 s each on 8 vCPUs (AMD EPYC).", "a search for forms and paths with the learned potential PET-OMat-S 1.0, which only proposes structures (109 atoms): 1,354 s on 8 vCPUs (Intel Xeon).", "a stretch of the search for the lowest path, which is many r²SCAN relaxations and elastic bands, in our DFT code (109 atoms): 261 s on one H100."]}